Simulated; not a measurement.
{"material": "P6₃mc AlN(10-10) on P4/mmm K₂PtCl₄(111)", "family": "junctions of semiconductors and insulators", "design": {"substrate": "K2PtCl4", "film": "AlN", "fit": 1}, "method": "One abrupt interface between two stoichiometric slabs in vacuum, at 0 K, with the film strained to the substrate. Indices are on the axes of each space group's standard setting. Each crystal was relaxed beforehand in r²SCAN+rVV10 in VASP. The learned potential PET-MAD ranked its faces and endings, and with D3 chose the arrangement, and but for magnetic metals and some other magnets set the film's thinning and inner displacements and each slab's far face, which DFT holds as they are. r²SCAN+rVV10 in our DFT code (PAW, 480 eV, dipole correction) relaxed up to 6 Å on each side of the interface, and the same atoms of each slab alone, for up to three pairs of endings. The values are those of the pair with the highest work of separation less the cost of its two cuts, which is the potential's less what the bare slabs gain in DFT. Band edges are those of the unstrained bulk crystals in HSE06, plus any spin–orbit shift from r²SCAN in VASP, lined up by the atoms' potentials in each slab's middle, and followed to the interface along any field there.", "check_against_measurements": {"summary": "The valence offsets were compared with published measurements on 103 pairs, whatever face was measured, and the conduction offsets on 40, many of them derived from measured gaps. They were 0.91 and 0.93 eV off (root mean square). Half of the valence offsets were within 0.38 eV, but 19 missed by over 1 eV, and the worst by 3.9 eV. Sorted afterwards, those with a face that is said to be made neutral by a partly filled plane, or with a warning of a field, did no better than predicting no change, and those with a gap of over 6 eV were about 1.2 eV off. The work and the dipole are unchecked. About a fifth of the library was added after this comparison: most of its magnets, ordered alloys and semimetals, every crystal of over 24 atoms, and those with Pr, Nd or a noble gas.", "properties": {"valence offset": {"bar": "missed, with a mean error in a change of 0.92 eV, against a bar of 0.35 and 1.76 for predicting no change", "least_change_taken_as_resolved": "0.95 eV"}, "conduction offset": {"bar": "missed, with a mean error in a change of 0.70 eV, against a bar of 0.35 and 1.42 for predicting no change", "least_change_taken_as_resolved": "0.95 eV"}}}, "warnings": ["Nothing tests how far the two crystals would react in time, or whether this interface could be grown. Other faces, endings or oxygen contents can give very different values."], "caution": "Some of these results are doubtful; see the notes after them.", "substrate": {"formula": "K2PtCl4", "space_group": "P4/mmm", "lattice_lengths_A": [6.973, 6.973, 4.049], "face": "(111)", "cells_in_the_ending": 1, "outer_planes_before_relaxing": "Cl, K₂PtCl₂ at 1.5 Å, Cl₂ at 3.0 Å (the cut goes through a plane of Cl₂, and leaves it partly filled, with Cl)", "on_the_relaxed_bare_face": "each element's outermost atom lies at a depth of 0.0 Å for Cl, 1.4 Å for Pt and 1.5 Å for K", "hse06_gap_eV": 3.07, "r2scan_rvv10_gap_without_spin_orbit_coupling_eV": 2.06, "spin_orbit_coupling_included": true, "bare_ionisation_energy_eV": 6.38, "bare_electron_affinity_eV": 3.31}, "film": {"formula": "AlN", "space_group": "P6_3mc", "lattice_lengths_A": [3.102, 3.102, 4.972], "face": "(10-10)", "cells_in_the_ending": 1, "outer_planes_before_relaxing": "AlN, AlN at 0.9 Å, AlN at 2.7 Å", "on_the_relaxed_bare_face": "each element's outermost atom lies at a depth of 0.0 Å for N and 0.2 Å for Al", "note": "The lattice lengths are the unstrained crystal's, and the bare levels the strained film's.", "hse06_gap_eV": 5.64, "r2scan_rvv10_gap_without_spin_orbit_coupling_eV": 4.88, "spin_orbit_coupling_included": false, "bare_ionisation_energy_eV": 6.86, "bare_electron_affinity_eV": 1.21}, "fit": "4 cells of AlN(10-10) on 1 of K₂PtCl₄(111), with [2-423] along [01-1], in 62.9 Å² and 154 atoms; the film is strained by +2.9% and −0.8% in the plane and −0.6% along its normal", "values": {"valence_offset_eV": -0.44, "conduction_offset_eV": 2.13, "work_of_separation_J_per_m2": 0.5, "shortest_distance_across_A": 2.28, "interface_dipole_eV": 0.03, "alignment": "straddling (type I), with the lower conduction edge in K₂PtCl₄ and the higher valence edge in K₂PtCl₄"}, "standard_errors": {}, "definitions": {"valence_offset_eV": "The film's valence edge less the substrate's.", "conduction_offset_eV": "The film's conduction edge less the substrate's.", "work_of_separation_J_per_m2": "The energy to part the interface into two relaxed slabs, with the film still strained.", "shortest_distance_across_A": "The shortest distance between an atom of the substrate and one of the film.", "interface_dipole_eV": "How far joining raises the film's levels against the substrate's, from where a common vacuum level puts them."}, "search": ["the learned potential PET-MAD, with D3's dispersion, relaxed 32 placings, and has a work of separation of 0.56 J/m² for this one", "K₂PtCl₄ ends, before relaxing and in one cell of its face, in Cl, K₂PtCl₂ at 1.5 Å, Cl₂ at 3.0 Å (the cut goes through a plane of Cl₂, and leaves it partly filled, with Cl)", "AlN ends, before relaxing and in one cell of its face, in AlN, AlN at 0.9 Å, AlN at 2.7 Å"], "other_endings": [], "bonding": "shortest distance across 2.28 Å (Al–Cl, the film's atom first); contacts within 1.17 times their covalent radii and 0.7 Å of both atoms' shortest: Al–Cl 1.6 per nm² at 2.28 Å, N–K 3.2 per nm² at 3.11–3.13 Å, Al–K 3.2 per nm² at 3.56–3.58 Å", "structure": {"cell_A": [[8.063, 0.0, 0.0], [-2.033, 7.802, 0.0], [0.0, 0.0, 50.4]], "symbols": "Cl K K Pt Cl Cl Cl Cl K K Pt Cl Cl Cl Cl K K Pt Cl Cl Cl Cl K K Pt Cl Cl Cl Cl K K Pt Cl Cl Cl Cl K K Pt Cl Cl Cl Al N Al N Al N Al N Al N Al N Al N Al N Al N Al N Al N Al N Al N Al N Al N Al N Al N Al N Al N Al N Al N Al N Al N Al N Al N Al N Al N Al N Al N Al N Al N Al N Al N Al N Al N Al N Al N Al N Al N Al N Al N Al N Al N Al N Al N Al N Al N Al N Al N Al N Al N Al N Al N Al N Al N Al N", "substrate_atoms": 42, "positions_from_the_learned_potential_A": [[6.69, 1.06, 6.82], [4.21, 0.01, 8.29], [7.08, 3.72, 8.29], [-1.96, 7.74, 8.23], [1.51, 1.76, 8.22], [4.7, 5.9, 8.23], [-0.47, 6.59, 9.59], [4.65, 2.63, 9.96], [2.05, 1.49, 11.38], [5.1, 5.44, 11.38], [6.09, 1.53, 11.41], [-0.55, 3.36, 11.4], [2.64, 7.49, 11.4], [7.51, 0.42, 12.86], [2.65, 4.18, 13.05], [0.03, 3.09, 14.52], [3.05, 6.99, 14.52], [4.07, 3.09, 14.52], [5.48, 4.92, 14.52], [2.65, 1.26, 14.52], [5.48, 2.0, 15.99], [0.62, 5.75, 16.18], [6.06, 4.66, 17.65], [3.05, 0.76, 17.65], [2.03, 4.66, 17.65], [3.45, 6.49, 17.65], [0.62, 2.83, 17.65], [3.45, 3.57, 19.11], [-1.42, 7.32, 19.31], [3.98, 6.24, 20.71], [0.99, 2.38, 20.72], [-0.01, 6.24, 20.8], [3.44, 0.28, 20.81], [6.63, 4.41, 20.81], [1.43, 5.14, 22.26], [6.45, 1.25, 22.54], [4.15, 0.02, 24.03], [7.02, 3.82, 24.04], [7.98, 0.08, 23.79], [1.38, 1.87, 23.72], [4.62, 5.99, 23.7], [-0.42, 6.64, 24.75], [6.93, 3.27, 43.4], [5.86, 1.88, 43.58], [6.78, 0.46, 42.85], [3.58, 6.76, 42.8], [0.19, 2.38, 40.95], [7.1, 0.88, 40.97], [5.99, 7.27, 40.12], [4.83, 5.77, 40.13], [7.0, 3.36, 38.32], [5.84, 1.86, 38.31], [6.75, 0.44, 37.44], [3.56, 6.74, 37.45], [0.2, 2.39, 35.65], [7.1, 0.88, 35.64], [5.98, 7.26, 34.78], [4.82, 5.76, 34.79], [7.0, 3.36, 32.98], [5.84, 1.86, 32.97], [6.75, 0.44, 32.11], [3.56, 6.74, 32.12], [0.21, 2.39, 30.31], [7.11, 0.88, 30.31], [5.98, 7.26, 29.46], [4.82, 5.77, 29.45], [7.02, 3.38, 27.63], [5.88, 1.86, 27.62], [6.73, 0.35, 26.92], [3.56, 6.77, 26.84], [1.39, 1.32, 43.4], [-1.72, 7.73, 43.58], [-0.8, 6.31, 42.85], [6.1, 4.8, 42.8], [2.72, 0.43, 40.95], [-0.47, 6.74, 40.97], [0.45, 5.32, 40.12], [-0.71, 3.81, 40.13], [1.46, 1.41, 38.32], [-1.73, 7.71, 38.31], [-0.82, 6.29, 37.44], [6.08, 4.78, 37.45], [2.72, 0.44, 35.65], [-0.47, 6.74, 35.64], [0.44, 5.31, 34.78], [-0.72, 3.81, 34.79], [1.46, 1.41, 32.98], [-1.73, 7.71, 32.97], [-0.82, 6.29, 32.11], [6.08, 4.78, 32.12], [2.73, 0.45, 30.31], [-0.47, 6.74, 30.31], [0.43, 5.31, 29.48], [-0.71, 3.81, 29.48], [1.48, 1.43, 27.56], [-1.71, 7.72, 27.63], [-0.89, 6.2, 26.91], [6.08, 4.76, 26.87], [4.41, 5.22, 43.4], [3.33, 3.83, 43.58], [4.25, 2.41, 42.85], [3.09, 0.9, 42.8], [5.73, 4.33, 40.95], [4.58, 2.83, 40.97], [5.5, 1.42, 40.12], [2.3, 7.72, 40.13], [4.48, 5.31, 38.32], [3.31, 3.81, 38.31], [4.23, 2.39, 37.44], [3.07, 0.88, 37.45], [5.74, 4.34, 35.65], [4.58, 2.83, 35.64], [5.49, 1.41, 34.78], [2.3, 7.71, 34.79], [4.48, 5.31, 32.98], [3.31, 3.81, 32.97], [4.23, 2.39, 32.11], [3.07, 0.88, 32.12], [5.74, 4.35, 30.31], [4.59, 2.83, 30.3], [5.5, 1.39, 29.48], [2.3, 7.71, 29.47], [4.49, 5.35, 27.58], [3.32, 3.85, 27.65], [4.18, 2.32, 27.08], [3.12, 0.92, 26.84], [1.88, 7.17, 43.4], [0.81, 5.78, 43.58], [1.73, 4.36, 42.85], [0.56, 2.85, 42.8], [3.21, 6.28, 40.95], [2.05, 4.79, 40.97], [2.98, 3.37, 40.12], [1.81, 1.86, 40.13], [1.95, 7.26, 38.32], [0.79, 5.76, 38.31], [1.71, 4.34, 37.44], [0.55, 2.83, 37.45], [3.21, 6.29, 35.65], [2.05, 4.78, 35.64], [2.97, 3.36, 34.78], [1.81, 1.86, 34.79], [1.95, 7.26, 32.98], [0.79, 5.76, 32.97], [1.71, 4.34, 32.11], [0.55, 2.83, 32.12], [3.22, 6.3, 30.31], [2.06, 4.79, 30.31], [2.96, 3.36, 29.49], [1.81, 1.86, 29.45], [1.97, 7.29, 27.61], [0.8, 5.78, 27.64], [1.63, 4.25, 27.06], [0.54, 2.86, 26.85]], "relaxed_positions_A": [[6.69, 1.06, 6.82], [4.21, 0.01, 8.29], [7.08, 3.72, 8.29], [-1.96, 7.74, 8.23], [1.51, 1.76, 8.22], [4.7, 5.9, 8.23], [-0.47, 6.59, 9.59], [4.65, 2.63, 9.96], [2.05, 1.49, 11.38], [5.1, 5.44, 11.38], [6.09, 1.53, 11.41], [-0.55, 3.36, 11.4], [2.64, 7.49, 11.4], [7.51, 0.42, 12.86], [2.65, 4.18, 13.05], [0.03, 3.09, 14.52], [3.05, 6.99, 14.52], [4.07, 3.09, 14.52], [5.48, 4.92, 14.52], [2.65, 1.26, 14.52], [5.48, 2.0, 15.99], [0.62, 5.75, 16.18], [6.06, 4.66, 17.65], [3.05, 0.76, 17.65], [2.03, 4.66, 17.65], [3.45, 6.49, 17.65], [0.62, 2.83, 17.65], [3.45, 3.57, 19.11], [-1.42, 7.32, 19.31], [3.98, 6.25, 20.7], [0.99, 2.37, 20.7], [-0.0, 6.24, 20.79], [3.44, 0.27, 20.8], [6.64, 4.41, 20.8], [1.43, 5.13, 22.23], [6.52, 1.19, 22.47], [4.23, -0.01, 24.09], [7.06, 3.74, 24.11], [8.06, 0.01, 23.68], [1.44, 1.81, 23.66], [4.67, 5.93, 23.65], [-0.39, 6.6, 24.74], [6.92, 3.28, 43.43], [5.85, 1.89, 43.61], [6.77, 0.47, 42.88], [3.57, 6.76, 42.83], [0.19, 2.39, 40.98], [7.09, 0.89, 41.0], [5.98, 7.28, 40.15], [4.82, 5.77, 40.16], [6.99, 3.37, 38.35], [5.83, 1.87, 38.34], [6.75, 0.45, 37.47], [3.55, 6.74, 37.48], [0.19, 2.4, 35.68], [7.09, 0.89, 35.67], [5.98, 7.27, 34.81], [4.81, 5.77, 34.82], [6.99, 3.37, 33.01], [5.83, 1.87, 33.0], [6.75, 0.45, 32.14], [3.55, 6.74, 32.15], [0.2, 2.4, 30.33], [7.1, 0.89, 30.33], [5.98, 7.26, 29.48], [4.81, 5.78, 29.48], [7.01, 3.4, 27.65], [5.87, 1.87, 27.66], [6.7, 0.35, 27.01], [3.55, 6.78, 26.85], [1.39, 1.33, 43.43], [-1.72, 7.74, 43.61], [-0.81, 6.32, 42.88], [6.1, 4.81, 42.83], [2.71, 0.44, 40.98], [-0.48, 6.75, 41.0], [0.45, 5.33, 40.15], [-0.72, 3.82, 40.16], [1.45, 1.42, 38.35], [-1.74, 7.72, 38.34], [-0.83, 6.3, 37.47], [6.08, 4.79, 37.48], [2.72, 0.44, 35.68], [-0.48, 6.74, 35.67], [0.44, 5.32, 34.81], [-0.72, 3.82, 34.82], [1.45, 1.42, 33.01], [-1.74, 7.72, 33.0], [-0.83, 6.3, 32.14], [6.08, 4.79, 32.15], [2.72, 0.46, 30.33], [-0.48, 6.75, 30.34], [0.42, 5.33, 29.5], [-0.72, 3.82, 29.5], [1.47, 1.44, 27.57], [-1.71, 7.73, 27.65], [-0.9, 6.2, 26.92], [6.07, 4.76, 26.88], [4.4, 5.23, 43.43], [3.32, 3.84, 43.61], [4.24, 2.42, 42.88], [3.08, 0.91, 42.83], [5.73, 4.34, 40.98], [4.57, 2.84, 41.0], [5.49, 1.43, 40.15], [2.3, 7.73, 40.16], [4.47, 5.32, 38.35], [3.31, 3.82, 38.34], [4.22, 2.4, 37.47], [3.06, 0.89, 37.48], [5.73, 4.35, 35.68], [4.57, 2.84, 35.67], [5.48, 1.42, 34.81], [2.29, 7.72, 34.82], [4.47, 5.32, 33.01], [3.31, 3.82, 33.0], [4.22, 2.4, 32.14], [3.06, 0.89, 32.15], [5.73, 4.36, 30.33], [4.57, 2.84, 30.32], [5.49, 1.4, 29.51], [2.29, 7.72, 29.49], [4.48, 5.35, 27.6], [3.31, 3.86, 27.68], [4.18, 2.34, 27.1], [3.12, 0.94, 26.86], [1.88, 7.18, 43.43], [0.8, 5.79, 43.61], [1.72, 4.37, 42.88], [0.56, 2.86, 42.83], [3.2, 6.29, 40.98], [2.05, 4.79, 41.0], [2.97, 3.38, 40.15], [1.81, 1.87, 40.16], [1.94, 7.27, 38.35], [0.78, 5.77, 38.34], [1.7, 4.35, 37.47], [0.54, 2.84, 37.48], [3.21, 6.3, 35.68], [2.04, 4.79, 35.67], [2.96, 3.37, 34.81], [1.8, 1.87, 34.82], [1.94, 7.27, 33.01], [0.78, 5.77, 33.0], [1.7, 4.35, 32.14], [0.54, 2.84, 32.15], [3.22, 6.3, 30.33], [2.04, 4.8, 30.33], [2.95, 3.37, 29.51], [1.8, 1.87, 29.46], [1.96, 7.3, 27.63], [0.78, 5.8, 27.67], [1.62, 4.27, 27.08], [0.54, 2.88, 26.85]], "largest_force_eV_per_A": 0.054}, "notes_on_the_results": {"warnings": ["K₂PtCl₄'s bare levels, and so the dipole, are those of its partly filled plane, and may be far from a real surface's. So may the line-up, where the crystals hardly bond."]}, "run_times": ["structure search with the learned potential PET-MAD and D3 (154 atoms): 325 s on 16 vCPUs (AMD EPYC).", "r²SCAN+rVV10 potentials and edges of a bulk crystal in our DFT code, 2 runs (4 to 7 atoms): 4 to 5 s each on 16 vCPUs (AMD EPYC).", "HSE06 band edges of a bulk crystal in our DFT code, 2 runs (4 to 7 atoms): 8 to 10 s each on 16 vCPUs (Intel Xeon).", "r²SCAN+rVV10 relaxation of a slab in our DFT code, 3 runs (42 to 154 atoms): 49 to 377 s each on 16 vCPUs (Intel Xeon).", "r²SCAN+rVV10 single point of a slab in our DFT code, 3 runs (42 to 154 atoms): 96 to 343 s each on 16 vCPUs (Intel Xeon)."]}